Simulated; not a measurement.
{"material": "amorphous Ge₂₉Ga₈As₇S₃₁.₉Te₂₄.₁", "family": "chalcogenide glasses", "design": {"Ge": 29, "As": 7, "Sb": 0, "Si": 0, "Ga": 8, "chalcogens": {"S": 57, "Te": 43}}, "nominal_atomic_percent": {"Ge": 29, "Ga": 8, "As": 7, "S": 31.92, "Te": 24.08}, "method": "One small cell of this glass, which a learned potential quenched from the melt. r²SCAN-D3 in the DFT code relaxed the atoms without spin, in a cell whose volume the potential had set, and HSE06 was run on the result. A gap lies between a cell's highest filled and lowest empty levels at Γ. The gap without tail states leaves about four orbitals per hundred atoms out of each band. The formation energy is from the elements' crystals, with no correction. The quench is many orders of magnitude faster than any real melt's, and the glass has no hydrogen or pores, so a deposited film may be denser or lighter. This composition may crystallise or unmix when it is really melted. In tests r²SCAN-D3 lowered the potential's resting cells by 20 to 75 meV/atom, so the potential's structures are approximate.", "check_against_measurements": "None of these values has been checked against measurements.", "atoms_in_the_cell": {"As": 6, "Ga": 6, "Ge": 23, "S": 25, "Te": 19}, "shows_crystalline_order": false, "formation_energy_ev_per_atom": -0.169, "r2scan_gap_ev": 0.315, "r2scan_gap_without_tail_states_ev": 1.307, "hse06_gap_ev": 0.496, "hse06_gap_without_tail_states_ev": 1.699, "relaxation": {"converged": true, "steps": 8, "energy_change_ev": -1.177, "largest_force_left_ev_per_angstrom": 0.048}, "structure_from_the_learned_potential": {"cubic_cell_side_angstrom": 13.083, "positions_angstrom": {"As": [[2.268, 9.825, 0.547], [0.444, 3.322, 4.676], [2.976, 8.749, 9.035], [9.871, 6.916, 7.727], [2.343, 6.287, 11.226], [13.015, 5.492, 5.66]], "Ga": [[11.657, 2.053, 9.557], [5.895, 5.205, 6.503], [10.632, 12.623, 8.432], [4.627, 12.623, 9.138], [3.78, 2.718, 7.709], [10.811, 10.117, 5.282]], "Ge": [[4.166, 11.261, 5.13], [5.977, 0.249, 1.708], [9.985, 2.937, 2.656], [3.541, 8.392, 2.214], [3.346, 0.589, 12.674], [7.46, 11.024, 7.591], [7.664, 4.364, 12.619], [10.047, 9.85, 11.426], [8.495, 7.599, 4.005], [1.364, 7.529, 0.063], [0.592, 9.077, 3.85], [6.207, 6.052, 10.077], [3.907, 3.078, 12.484], [3.866, 2.455, 3.746], [12.569, 9.525, 8.48], [7.532, 11.442, 3.964], [2.133, 5.718, 6.701], [6.489, 5.018, 1.654], [11.771, 1.898, 5.744], [11.318, 4.885, 7.347], [7.882, 12.318, 10.982], [11.71, 6.793, 2.5], [7.769, 3.921, 3.52]], "S": [[3.5, 1.456, 9.551], [1.141, 9.249, 10.203], [9.447, 6.328, 2.293], [4.471, 3.976, 1.431], [6.134, 11.074, 2.179], [11.515, 11.153, 9.948], [7.886, 5.386, 5.285], [10.579, 7.843, 5.714], [5.9, 6.903, 8.039], [5.946, 3.131, 7.309], [9.241, 11.647, 12.69], [2.131, 6.607, 2.003], [12.947, 10.762, 5.251], [3.029, 9.267, 4.265], [10.102, 3.226, 6.427], [9.53, 11.602, 6.687], [12.525, 0.748, 7.66], [1.999, 4.232, 12.102], [12.059, 4.262, 9.334], [6.496, 12.997, 7.865], [1.937, 7.894, 7.202], [0.54, 10.371, 1.863], [2.574, 4.502, 8.454], [11.367, 7.639, 9.253], [9.535, 1.195, 9.462]], "Te": [[3.235, 0.164, 2.198], [6.309, 9.573, 5.739], [9.341, 2.468, 0.132], [1.214, 12.581, 11.6], [12.411, 4.074, 2.326], [7.703, 9.722, 9.828], [3.935, 5.492, 4.797], [6.456, 1.639, 4.206], [8.598, 6.317, 11.181], [2.643, 1.222, 5.905], [2.99, 11.132, 7.693], [11.908, 7.246, 12.929], [5.086, 11.846, 11.67], [5.953, 3.412, 10.776], [10.713, 0.642, 3.696], [4.702, 7.318, 11.835], [6.127, 7.637, 2.016], [9.722, 10.172, 2.913], [12.505, 1.489, 12.015]]}}, "structure_relaxed_by_dft": {"cubic_cell_side_angstrom": 13.083, "positions_angstrom": {"As": [[2.295, 9.75, 0.567], [0.533, 3.169, 4.492], [2.904, 8.684, 8.8], [10.022, 6.934, 7.632], [2.233, 6.221, 11.189], [0.104, 5.345, 5.503]], "Ga": [[11.623, 2.1, 9.406], [5.994, 5.104, 6.573], [10.638, 12.613, 8.384], [4.621, 12.525, 9.153], [3.929, 2.672, 7.79], [10.781, 10.122, 5.283]], "Ge": [[4.144, 11.106, 5.054], [5.814, 0.399, 1.727], [9.864, 2.88, 2.671], [3.464, 8.333, 2.29], [3.321, 0.656, 12.65], [7.431, 10.97, 7.625], [7.681, 4.516, 12.756], [10.046, 10.122, 11.493], [8.547, 7.634, 4.129], [1.364, 7.44, 0.103], [0.536, 9.174, 3.913], [6.213, 6.051, 10.131], [4.019, 3.083, 12.447], [4.095, 2.486, 3.944], [12.619, 9.501, 8.497], [7.464, 11.463, 4.007], [2.192, 5.59, 6.721], [6.387, 5.107, 1.694], [11.772, 1.879, 5.623], [11.449, 4.892, 7.247], [7.876, 12.606, 11.028], [11.635, 6.751, 2.492], [7.776, 4.017, 3.504]], "S": [[3.593, 1.387, 9.593], [1.218, 9.194, 10.186], [9.322, 6.346, 2.321], [4.56, 3.853, 1.487], [5.917, 11.248, 2.321], [11.561, 11.223, 9.919], [7.923, 5.336, 5.316], [10.772, 7.83, 5.635], [5.987, 6.829, 8.077], [6.116, 3.089, 7.461], [9.255, 11.914, 12.69], [2.073, 6.555, 2.098], [12.805, 11.022, 5.143], [3.058, 9.046, 4.417], [10.196, 3.297, 6.252], [9.487, 11.54, 6.704], [12.495, 0.728, 7.521], [2.092, 4.056, 11.978], [12.095, 4.271, 9.278], [6.447, 12.927, 7.809], [1.654, 7.727, 7.156], [0.801, 10.538, 1.992], [2.763, 4.497, 8.503], [11.323, 7.703, 9.273], [9.507, 1.243, 9.253]], "Te": [[2.998, 0.562, 2.251], [6.35, 9.502, 5.761], [9.108, 2.399, 0.167], [1.197, 12.701, 11.554], [12.212, 3.957, 2.265], [7.632, 9.898, 9.956], [4.038, 5.389, 4.816], [6.612, 1.584, 4.21], [8.561, 6.455, 11.246], [2.773, 1.264, 5.883], [2.897, 11.108, 7.611], [11.911, 7.057, 12.894], [4.976, 11.817, 11.73], [6.165, 3.42, 10.834], [10.59, 0.556, 3.671], [4.585, 7.116, 11.847], [6.073, 7.72, 2.107], [9.568, 10.134, 2.966], [12.459, 1.575, 11.882]]}}, "run_times": ["a learned potential's quench at 0.5 K/ps in LAMMPS, 4 melts to a run, 4 runs (399 to 401 atoms): 4,737 to 4,771 s each on 4 vCPUs (Intel Xeon).", "a learned potential's quench of 6 small cells in LAMMPS (79 atoms): 258 s on 4 vCPUs (AMD EPYC).", "r²SCAN-D3 relaxation, 6 runs (79 to 80 atoms): 61 to 199 s each on 16 vCPUs (AMD EPYC, Intel Xeon).", "r²SCAN-D3 single point, 6 runs (79 to 80 atoms): 7 to 29 s each on 16 vCPUs (AMD EPYC, Intel Xeon).", "HSE06 single point, 6 runs (79 to 80 atoms): 31 to 42 s each on 16 vCPUs (AMD EPYC, Intel Xeon)."]}